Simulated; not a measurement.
{"formula": "La3Tc2O10", "space_group": "C2/m", "property": "effective masses", "method": {"name": "r²SCAN without spin–orbit coupling or phonons, as the bare bands' conductivity masses, averaged over each edge's carriers at 300 K", "program": "The DFT code and BoltzTraP2 26.3.1"}, "notes": ["A carrier's mass is the harmonic mean over directions.", "The distance to the next band is the least at one k-point, among the states within 0.1 eV of the edge.", "The masses are averaged over magnetic domains.", "The moments are held in their order, which a real crystal may have lost at 300 K. Another order, even of nearly the same energy, can halve or double a heavy mass.", "The remaining notes are on the crystal's structure and ground state.", "r²SCAN can choose the wrong magnetic order, or give one to a crystal that really has none."], "caution": "Some of these results are doubtful; see the notes after them.", "values": {"electron_mass_mₑ": 3.8, "electron_masses_by_direction_mₑ": {"along b": 2.1, "along a": 3.5, "normal to the ab plane": 30}, "electron_density_of_states_mass_mₑ": 6.0, "effective_density_of_conduction_states_at_300_K_per_cm3": 3.7e+20, "distance_to_the_next_conduction_band_of_its_spin_eV": 0.03, "hole_mass_mₑ": 10, "hole_masses_by_direction_mₑ": {"along b": 5.9, "at 12° from the normal to the bc plane": 10, "at 12° from c": 30}, "hole_density_of_states_mass_mₑ": 9.9, "effective_density_of_valence_states_at_300_K_per_cm3": 7.9e+20, "distance_to_the_next_valence_band_of_its_spin_eV": 0.67}, "structure": {"cell": {"a": 7.859, "b": 7.801, "c": 7.14, "beta": 114.8}, "sites": [["La", "2a", 0, 0, 0], ["La", "4h", 0, 0.2586, 0.5], ["Tc", "4i", 0.3638, 0, 0.8274], ["O", "4i", 0.0953, 0, 0.7198], ["O", "4i", 0.3249, 0, 0.5261], ["O", "4i", 0.3532, 0, 0.0928], ["O", "8j", 0.1287, 0.2665, 0.2112]], "relaxed_in": "r²SCAN", "starting_structure": "a guess, made by putting other elements into another crystal's structure, and relaxing or resizing it with learned potentials"}, "ground_state": {"method": "r²SCAN", "program": "dft", "energy_above_hull_meV_per_atom": 3, "magnetic_order": "antiferromagnetic"}, "notes_on_the_results": {"notes": ["The gap of these bands, 0.46 eV, is well under HSE06's, 1.04, but HSE06 can overstate the gaps of such compounds, so either may be the nearer.", "The real crystal may be a metal, without these band edges.", "The magnetic cell is twice as large as the crystal's primitive cell. That folds the bands, so the next band can be the same one, brought from another wavevector.", "The remaining notes are on the crystal's structure and ground state.", "In r²SCAN, a gap as narrow as this crystal's is often half the real one, or less."], "on_the_method": {"known_error": "We have no test on magnets or on bands as narrow as its electrons' and holes', whose masses depend strongly on the functional, and whose real carriers often hop as small polarons."}}, "run_times": {"this_property": ["r²SCAN single point with band energies, 6 runs (30 atoms, 96 k-points, spin-polarised): from 22 s (bands at 1 k-point) to 3.1 min (bands at 320 k-points) on 16 vCPUs, summing to 11 min.", "BoltzTraP2, band interpolation and Boltzmann transport (30 atoms, 10 bands, 412 irreducible k-points): 7 s on 4 vCPUs (Intel Xeon).", "Together these used 2.9 vCPU-hours."]}}